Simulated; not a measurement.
{"reaction": "BBr3 + BH3 → BHBr2 + BH2Br", "what": "Exchange of ligands in the gas: Br on B changes places with H on the B of BH3.", "about": "One reaction of two uncharged molecules in the gas. The first is a precursor for atomic layer or chemical vapour deposition, a fragment of one or the product of its earlier exchanges, and the other a co-reactant, etchant, by-product or radical that it may meet. Such reactions run where doses overlap, and are only analogues of those on a surface. The reaction was listed by rule, so the same pair may react faster in another way, and its molecules may never have been made. Each is taken as a monomer, though some, such as BH3 and many of Al's, dimerise. Formulas show which atoms are joined, and no multiple bonds.", "method": {"program": "PySCF 2.15.1, in Gaussian basis sets with density fitting. Elements beyond Kr have scalar-relativistic core potentials, and lighter ones no relativity.", "search": "The learned potential OrbMol-v2 searched each molecule's shapes, conformers and spins. It sought the path from random guesses with the bonds half made, and by drawing the free molecules together, and followed each saddle down on both sides. Isomers of one complex are taken to interconvert freely.", "structures": "The lowest few forms of each molecule and the lowest path's saddles were relaxed in ωB97X-D3(BJ), in def2-TZVP with def2-SVP on C and H. So were that path's intermediates, and the reactants' complex and the deepest one where the potential binds them by over 34 kJ/mol, in one whole spin. That functional also gave the harmonic vibrations (by finite differences), the dipoles, the Mayer bond orders and the Hirshfeld charges, whose free atoms are spherical, spin-restricted Hartree–Fock ones.", "energies": "Single points on those structures in def2-TZVPD, with no counterpoise correction. ωB97M-V is the main method, and each molecule has the spin that is lowest in it. Open shells are unrestricted, and so is a singlet saddle, pair's complex or molecule with a partly filled d shell, where ωB97X-D3(BJ) finds that lower. Those states were tested for stability only in that functional, from which the others start. The d⁰ molecules of Cr, Ru and Os were tested too, unless a doubt says otherwise, but are taken as open shells only where all four functionals prefer that by 8 kJ/mol or more, since exact exchange favours it. Other singlet molecules are restricted and untested. r²SCAN has no exact exchange, and usually puts barriers too low. Spin–orbit coupling is left out, but for the levels of free O, OH and halogen atoms, which are from separate first-order PBE0 runs in our DFT code.", "CCSD(T)": "On restricted Hartree–Fock orbitals with a frozen core, in def2-TZVPP, plus MP2's change on going to def2-QZVPP. It isn't extrapolated to a complete basis. Transition metals' outer s and p shells, and the d shells of Ga to Br and In to I, are correlated in these valence bases with no counterpoise correction, which overbinds their saddles and complexes (by up to 26 kJ/mol, or 39%, in a few tests in MP2).", "thermal_terms": "Ideal gases at 1 bar, of rigid rotors with unscaled harmonic vibrations, each in one conformer. The entropy of modes under about 100 cm⁻¹ is damped by Grimme's formula. All the methods share these terms.", "rates": "Transition-state theory from the free reactants over each saddle, with Eckart's tunnelling. That is in series with their meeting, as hard spheres 5 Å across, and with the products' parting, by detailed balance with such a meeting (or for a single product, with its falling apart at kT/h). They're forward rates, in the limit of high pressure, with any complex in a steady state. An error of 10 kJ/mol changes one eightfold at 300 °C. The shared entropies' error can be tenfold too, and isn't in the spread."}, "known_errors": ["Against measurements on small molecules, ωB97M-V missed three of our five marks. Its reaction enthalpies are off by 7 kJ/mol on average (8%) in 27 cases with no transition metal, which passed, and by 20 (24%) in 14 with one, which missed. Its 16 rates of abstraction are off threefold on average, which passed. Its 12 other rates are off twentyfold, and their changes between like cases by 106%, which missed. The worst are its only two of transition metals: Ti(NMe2)4 with NH3 is ten million times too slow, for no known reason, and Fe(CO)4 with H2, which changes spin, 20,000 times too fast. Its 20 activation energies are off by 7 kJ/mol (42%), which missed. In that order CCSD(T), which lacks that Ti case, is off by 6%, 16%, elevenfold, eightfold and 21%. Four more cases have no calculated rate. Nearly all the rates are of silanes and germanes, and none is of Mo, W, Ru, Rh or Ir, nor of an exchange between centres, a silylation, an addition to an oxo or a transfer of O.", "In 47 random cases with a rate, most of them small, a separate search from other random starts gave one over ten times higher in 1 (2%), by 300,000 times, and over ten times lower in 2.", "DFT refines only the potential's lowest saddle for a stage, unless that fails. "], "molecules": {"BBr3": {"spin": "singlet", "reacting_bonds": ["B–Br 1.89 Å, order 1.38"], "charges_e": ["B +0.09"], "dipole_D": 0.0, "symmetry_number": 6}, "BH3": {"spin": "singlet", "reacting_bonds": ["B–H 1.20 Å, order 0.98"], "charges_e": ["B +0.18"], "dipole_D": 0.0, "symmetry_number": 6}, "BHBr2": {"spin": "singlet", "reacting_bonds": ["B–H 1.19 Å, order 0.99"], "charges_e": ["B +0.12"], "dipole_D": 0.44, "symmetry_number": 2}, "BH2Br": {"spin": "singlet", "reacting_bonds": ["B–Br 1.89 Å, order 1.34"], "charges_e": ["B +0.15"], "dipole_D": 0.66, "symmetry_number": 2}}, "reaction_enthalpy_at_298_K_kJ_mol": {"ωB97M-V": -26.4, "PW6B95-D3(BJ)": -29.0, "PBE0-D3(BJ)": -28.1, "r²SCAN-D4": -27.9, "CCSD(T)": -27.3, "range": "2.6 kJ/mol, 9% of their mean size", "signs": "agree"}, "of_which_zero_point_kJ_mol": 6.1, "reaction_entropy_at_298_K_J_mol_K": 24.6, "ωB97M-V_reaction_free_energy_at_1_bar_kJ_mol": {"100 °C": -35.6, "200 °C": -38.0, "300 °C": -40.3, "400 °C": -42.5}, "paths": [{"whole_spin": "singlet", "tries": 192, "path": "The lowest found. A lower one may exist.", "stages": [{"saddle_between": "the reactants' complex and an intermediate with both the old and the new bonds, by descents in DFT", "imaginary_mode_cm-1": "173i", "enthalpy_over_the_free_reactants_at_298_K_kJ_mol": {"ωB97M-V": -11.2, "PW6B95-D3(BJ)": -15.1, "PBE0-D3(BJ)": -20.4, "r²SCAN-D4": -17.2, "CCSD(T)": -8.9, "range": "11.5 kJ/mol, 79% of their mean size", "signs": "agree"}, "of_which_zero_point_kJ_mol": 8.4, "entropy_at_298_K_J_mol_K": -129.7, "parting": ["B–Br 1.93 Å, order 1.18", "B–H 1.21 Å, order 0.88"], "forming": ["B–H 2.14 Å, order 0.08", "B–Br 2.45 Å, order 0.36"], "charge_on_the_first_reactants_atoms_e": 0.17, "structure_Å": "Br 0.00 0.00 0.00; B 0.98 -0.95 -1.31; Br 0.73 -2.86 -1.44; Br 2.40 -0.15 -2.26; B -0.76 -1.90 -3.13; H -0.22 -2.37 -4.09; H -0.48 -0.75 -2.86; H -1.78 -2.33 -2.69"}, {"saddle_between": "an intermediate with both the old and the new bonds and the products' complex, by descents in DFT", "imaginary_mode_cm-1": "133i", "enthalpy_over_the_free_reactants_at_298_K_kJ_mol": {"ωB97M-V": -24.0, "PW6B95-D3(BJ)": -29.6, "PBE0-D3(BJ)": -34.4, "r²SCAN-D4": -32.0, "CCSD(T)": -23.0, "range": "11.4 kJ/mol, 40% of their mean size", "signs": "agree"}, "of_which_zero_point_kJ_mol": 10.9, "entropy_at_298_K_J_mol_K": -129.4, "parting": ["B–Br 2.92 Å, order 0.12", "B–H 1.74 Å, order 0.18"], "forming": ["B–H 1.21 Å, order 0.81", "B–Br 1.94 Å, order 1.16"], "other_bonds_between_the_two": ["B–B 2.54 Å, order 0.12"], "charge_on_the_first_reactants_atoms_e": 0.03, "structure_Å": "Br 0.00 0.00 0.00; B 1.76 -0.48 0.46; Br 3.28 0.12 -0.48; Br 2.08 0.92 3.00; B 2.13 -1.02 2.92; H 1.12 -1.59 3.18; H 1.91 -1.40 1.23; H 3.21 -1.52 2.89"}], "lowest_complexes_found": [{"what": "an intermediate with both the old and the new bonds", "enthalpy_over_the_free_reactants_at_298_K_kJ_mol": {"ωB97M-V": -50.7, "PW6B95-D3(BJ)": -60.3, "PBE0-D3(BJ)": -70.5, "r²SCAN-D4": -60.5, "range": "19.8 kJ/mol, 33% of their mean size", "signs": "agree"}, "entropy_at_298_K_J_mol_K": -141.2, "parting": ["B–Br 2.07 Å, order 0.79", "B–H 1.32 Å, order 0.50"], "forming": ["B–H 1.31 Å, order 0.47", "B–Br 2.07 Å, order 0.80"], "other_bonds_between_the_two": ["B–B 2.02 Å, order 0.25"], "charge_on_the_first_reactants_atoms_e": 0.04}]}], "rates": {"°C": [100, 200, 300, 400], "log10_rate_constant_cm3_per_molecule_and_s": {"ωB97M-V": [-11.7, -11.9, -12.0, -12.0], "PW6B95-D3(BJ)": [-11.1, -11.4, -11.6, -11.7], "PBE0-D3(BJ)": [-10.4, -10.9, -11.1, -11.3], "r²SCAN-D4": [-10.8, -11.2, -11.4, -11.6], "CCSD(T)": [-12.0, -12.1, -12.2, -12.2], "range": [1.6, 1.2, 1.1, 0.9]}, "ωB97M-V_log10_chance_per_collision": [-2.5, -2.7, -2.9, -3.0], "ωB97M-V_limited_at_300_°C_by": "a saddle", "ωB97M-V_tunnelling_factor_at_the_highest_saddle": [1.0, 1.0, 1.0, 1.0]}, "doubts": ["Some of these results are doubtful; see the notes after them."], "notes_on_the_results": {"doubts": ["Its highest saddle lies below the free reactants in electronic energy, where transition-state theory overstates the rate. No barrier was sought on the way into the complex before it."]}, "run_times": ["search over shapes, conformers and spins, with the learned potential OrbMol-v2, 4 runs (4 atoms): 12 to 14 s each on 4 vCPUs (AMD EPYC).", "ωB97X-D3(BJ) relaxations and vibrations, and single points in four functionals, in PySCF (4 atoms): 130 s on 8 vCPUs (AMD EPYC).", "ωB97X-D3(BJ) relaxations and vibrations, and single points in four functionals, in PySCF, 3 runs (4 atoms): 14 to 90 s each on 4 vCPUs (AMD EPYC).", "search for a reaction's path, with the learned potential OrbMol-v2, 2 runs (8 atoms): 151 to 183 s each on 16 vCPUs (AMD EPYC, Intel Xeon).", "ωB97X-D3(BJ) saddle search and vibrations, and single points in four functionals, in PySCF, 2 runs (8 atoms): 919 to 967 s each on 8 vCPUs (AMD EPYC).", "ωB97X-D3(BJ) relaxation of a complex, its vibrations, and single points in four functionals, in PySCF (8 atoms): 413 s on 8 vCPUs (AMD EPYC).", "CCSD(T) in a triple-zeta basis, and MP2 in that and a quadruple-zeta one, in PySCF, 2 runs (8 atoms): 540 to 562 s each on 16 vCPUs (AMD EPYC, Intel Xeon).", "CCSD(T) in a triple-zeta basis, and MP2 in that and a quadruple-zeta one, in PySCF, 2 runs (4 atoms): 49 to 186 s each on 8 vCPUs (AMD EPYC).", "CCSD(T) in a triple-zeta basis, and MP2 in that and a quadruple-zeta one, in PySCF, 2 runs (4 atoms): 5 to 48 s each on 4 vCPUs (AMD EPYC)."]}